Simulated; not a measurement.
{"formula": "Li2SrTiO4", "space_group": "P3_121", "property": "effective masses", "method": {"name": "r²SCAN without spin–orbit coupling or phonons, as the bare bands' conductivity masses, averaged over each edge's carriers at 300 K", "program": "The DFT code and BoltzTraP2 26.3.1", "known_error": "We have no test on bands as narrow as its holes', whose masses depend strongly on the functional, and whose real carriers often hop as small polarons, while in our tests the electrons' masses of 12 semiconductors were 8% off HSE06's."}, "notes": ["A carrier's mass is the harmonic mean over directions.", "The distance to the next band is the least at one k-point, among the states within 0.1 eV of the edge.", "The remaining notes are on the crystal's structure and ground state.", "In a wide-gap oxide of Ti, V, Nb, Ta, Mo or W, the gap in r²SCAN is typically 0 to 15% below the measured edge of absorption, by our tests."], "values": {"electron_mass_mₑ": 0.94, "electron_masses_by_direction_mₑ": {"in the ab plane": 0.99, "along c": 0.85}, "electron_density_of_states_mass_mₑ": 0.91, "effective_density_of_conduction_states_at_300_K_per_cm3": 2.2e+19, "conduction_bottom_at": "Γ", "distance_to_the_next_conduction_band_eV": 0.29, "hole_mass_mₑ": 10, "hole_masses_by_direction_mₑ": {"in the ab plane": 8.3, "along c": 21}, "hole_density_of_states_mass_mₑ": 18, "effective_density_of_valence_states_at_300_K_per_cm3": 1.9e+21, "valence_top_at": "M", "distance_to_the_next_valence_band_eV": 0.0}, "structure": {"cell": {"a": 5.163, "c": 12.777}, "sites": [["Li", "6c", 0.0694, 0.4165, 0.4209], ["Sr", "3a", 0.4171, 0, "1/3"], ["Ti", "3b", 0.282, 0, "5/6"], ["O", "6c", 0.0462, 0.5108, 0.0527], ["O", "6c", 0.0925, 0.762, 0.4991]], "relaxed_in": "r²SCAN", "starting_structure": "a guess, made by putting other elements into another crystal's structure, and relaxing or resizing it with learned potentials"}, "ground_state": {"method": "r²SCAN", "program": "dft", "energy_above_hull_meV_per_atom": 0, "magnetic_order": "none"}, "run_times": {"this_property": ["r²SCAN single point with band energies, 5 runs (24 atoms, 50 k-points): from 9 s (bands at 31 k-points) to 55 s (bands at 320 k-points) on 16 vCPUs (AMD EPYC), summing to 2.7 min.", "r²SCAN single point with band energies (24 atoms, 50 k-points, bands at 10 k-points): 10 s on 4 vCPUs (AMD EPYC).", "BoltzTraP2, band interpolation and Boltzmann transport (24 atoms, 12 bands, 247 irreducible k-points): 17 s on 4 vCPUs (AMD EPYC).", "Together these used 45 vCPU-minutes."]}}